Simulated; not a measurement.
{"material": "F-43m ZnS(110) on F-43m BN(110)", "family": "junctions of semiconductors and insulators", "design": {"substrate": "BN F-43m", "film": "ZnS", "fit": 1}, "method": "One abrupt interface between two stoichiometric slabs in vacuum, at 0 K, with the film strained to the substrate. Each crystal was relaxed beforehand in r²SCAN+rVV10 in VASP. The learned potential PET-MAD ranked its faces and endings, and with D3 chose the arrangement, and but for a ferromagnet set the film's thinning and inner displacements and each slab's far face, which DFT holds as they are. r²SCAN+rVV10 in our DFT code (PAW, 480 eV, dipole correction) relaxed up to 6 Å on each side of the interface, and the same atoms of each slab alone, for up to three pairs of endings. The values are those of the pair with the highest work of separation less what its two cuts cost in the potential. Band edges are those of the unstrained bulk crystals in HSE06, plus any spin–orbit shift from r²SCAN in VASP, lined up by the atoms' potentials in each slab's middle, and followed to the interface along any field there.", "check_against_measurements": {"summary": "The valence offsets were compared with published measurements on 103 pairs, whatever face was measured, and the conduction offsets on 40, many of them derived from measured gaps. They were 0.91 and 0.93 eV off (root mean square). Half of the valence offsets were within 0.38 eV, but 19 missed by over 1 eV, and the worst by 3.9 eV. Sorted afterwards, those with a face that is said to be made neutral by a partly filled plane, or with a warning of a field, did no better than predicting no change, and those with a gap of over 6 eV were about 1.2 eV off. The work and the dipole are unchecked. About a fifth of the library was added after this comparison: most of its magnets, ordered alloys and semimetals, every crystal of over 24 atoms, and those with Pr, Nd or a noble gas.", "properties": {"valence offset": {"bar": "missed, with a mean error in a change of 0.92 eV, against a bar of 0.35 and 1.76 for predicting no change", "least_change_taken_as_resolved": "0.95 eV"}, "conduction offset": {"bar": "missed, with a mean error in a change of 0.70 eV, against a bar of 0.35 and 1.42 for predicting no change", "least_change_taken_as_resolved": "0.95 eV"}}}, "known_limit": "Our DFT code often warns that a k-mesh, which is shifted off Γ, lacks the crystal's symmetry. For 107 bulk crystals with that warning, the HSE06 gaps were within 0.1 eV of VASP's. Its effect on the slabs is untested.", "warnings": ["Nothing tests whether the two crystals would react, or whether this interface could be grown. Other faces, endings or oxygen contents can give very different values."], "substrate": {"formula": "BN", "space_group": "F-43m", "lattice_lengths_A": [3.611, 3.611, 3.611], "face": "(110)", "cells_in_the_ending": 1, "outer_planes_before_relaxing": "BN, BN at 1.3 Å, BN at 2.6 Å", "hse06_gap_eV": 5.79, "spin_orbit_coupling_included": false, "bare_ionisation_energy_eV": 7.94, "bare_electron_affinity_eV": 2.15}, "film": {"formula": "ZnS", "space_group": "F-43m", "lattice_lengths_A": [5.37, 5.37, 5.37], "face": "(110)", "cells_in_the_ending": 1, "outer_planes_before_relaxing": "ZnS, ZnS at 1.9 Å", "hse06_gap_eV": 3.4, "spin_orbit_coupling_included": true, "bare_ionisation_energy_eV": 6.77, "bare_electron_affinity_eV": 3.37}, "fit": "4 cells of ZnS(110) on 9 of BN(110), with [1-10] along [1-1-4], in 83.0 Å² and 278 atoms; the film is strained by +0.9% and +0.9% in the plane and −0.5% along its normal", "values": {"valence_offset_eV": 0.86, "conduction_offset_eV": -1.53, "work_of_separation_J_per_m2": 0.21, "shortest_distance_across_A": 2.05, "interface_dipole_eV": -0.3, "alignment": "straddling (type I), with the lower conduction edge in ZnS and the higher valence edge in ZnS"}, "standard_errors": {}, "definitions": {"valence_offset_eV": "The film's valence edge less the substrate's.", "conduction_offset_eV": "The film's conduction edge less the substrate's.", "work_of_separation_J_per_m2": "The energy to part the interface into two relaxed slabs, with the film still strained.", "shortest_distance_across_A": "The shortest distance between an atom of the substrate and one of the film.", "interface_dipole_eV": "How far joining raises the film's levels against the substrate's, from where a common vacuum level puts them."}, "search": ["the learned potential PET-MAD, with D3's dispersion, relaxed 32 placings, and has a work of separation of 0.25 J/m² for this one", "BN ends, before relaxing and in one cell of its face, in BN, BN at 1.3 Å, BN at 2.6 Å", "ZnS ends, before relaxing and in one cell of its face, in ZnS, ZnS at 1.9 Å"], "other_endings": [], "bonding": "shortest distance across 2.05 Å (S–B, the film's atom first); contacts within 1.17 times their covalent radii and 0.7 Å of both atoms' shortest: S–B 3.6 per nm² at 2.05–2.19 Å, Zn–N 3.6 per nm² at 2.10–2.23 Å", "structure": {"cell_A": [[2.553, 7.221, 0.0], [-10.212, 3.611, 0.0], [0.0, 0.0, 44.8]], "symbols": "B N B N B N B N B N B N B N B N B N B N B N B N B N B N B N B N B N B N B N B N B N B N B N B N B N B N B N B N B N B N B N B N B N B N B N B N B N B N B N B N B N B N B N B N B N B N B N B N B N B N B N B N B N B N B N B N B N B N B N B N B N B N B N B N B N B N B N B N B N B N B N B N B N B N B N B N B N B N B N B N B N B N B N B N B N B N B N B N B N B N B N B N B N B N B N B N B N B N B N Zn S Zn S Zn S Zn S Zn S Zn S Zn S Zn S Zn S Zn S Zn S Zn S Zn S Zn S Zn S Zn S Zn S Zn S Zn S Zn S Zn S Zn S Zn S Zn S Zn S Zn S Zn S Zn S Zn S Zn S Zn S Zn S Zn S Zn S Zn S Zn S Zn S Zn S Zn S Zn S", "substrate_atoms": 198, "positions_from_the_learned_potential_A": [[-7.66, 7.03, 6.84], [-6.38, 6.38, 6.62], [-6.38, 5.41, 7.84], [-7.66, 4.53, 7.86], [-7.66, 3.61, 9.18], [-6.38, 6.32, 9.17], [-6.38, 5.42, 10.43], [-7.66, 4.51, 10.43], [-7.66, 7.22, 11.71], [-6.38, 6.32, 11.71], [-6.38, 5.42, 12.99], [-7.66, 4.51, 12.99], [-7.66, 3.61, 14.26], [-6.38, 6.32, 14.26], [-6.38, 5.42, 15.54], [-7.66, 4.51, 15.54], [-7.66, 3.62, 16.81], [-6.37, 6.33, 16.8], [-6.37, 5.42, 18.1], [-7.65, 4.57, 18.1], [-7.71, 3.61, 19.29], [-6.34, 6.35, 19.32], [-7.66, 10.64, 6.84], [-6.38, 9.99, 6.62], [-6.38, 9.02, 7.84], [-7.66, 8.14, 7.86], [-7.66, 7.22, 9.18], [-6.38, 9.93, 9.17], [-6.38, 9.03, 10.43], [-7.66, 8.12, 10.43], [-10.21, 3.61, 11.71], [-6.38, 9.93, 11.71], [-6.38, 9.03, 12.99], [-7.66, 8.12, 12.99], [-7.66, 7.22, 14.26], [-6.38, 9.93, 14.26], [-6.38, 9.03, 15.54], [-7.66, 8.12, 15.54], [-7.65, 7.22, 16.8], [-6.38, 9.94, 16.8], [-6.38, 9.04, 18.1], [-7.64, 8.15, 18.1], [-7.62, 7.19, 19.32], [-6.39, 10.02, 19.26], [-5.11, 7.03, 6.84], [-3.83, 6.38, 6.62], [-3.83, 5.41, 7.84], [-5.11, 4.53, 7.86], [-5.11, 3.61, 9.18], [-3.83, 6.32, 9.17], [-3.83, 5.42, 10.43], [-5.11, 4.51, 10.43], [-5.11, 7.22, 11.71], [-3.83, 6.32, 11.71], [-3.83, 5.42, 12.99], [-5.11, 4.51, 12.99], [-5.11, 3.61, 14.26], [-3.83, 6.32, 14.26], [-3.83, 5.42, 15.54], [-5.11, 4.51, 15.54], [-5.1, 3.6, 16.79], [-3.83, 6.31, 16.81], [-3.81, 5.42, 18.14], [-5.11, 4.52, 18.13], [-5.12, 3.39, 19.14], [-3.8, 6.39, 19.36], [-7.66, 3.42, 6.84], [-6.38, 2.76, 6.62], [-3.83, 9.02, 7.84], [-5.11, 8.14, 7.86], [-5.11, 7.22, 9.18], [-6.38, 2.71, 9.17], [-3.83, 9.03, 10.43], [-5.11, 8.12, 10.43], [-7.66, 3.61, 11.71], [-6.38, 2.71, 11.71], [-3.83, 9.03, 12.99], [-5.11, 8.12, 12.99], [-5.11, 7.22, 14.26], [-6.38, 2.71, 14.26], [-3.83, 9.03, 15.54], [-5.11, 8.12, 15.54], [-5.1, 7.22, 16.79], [-6.38, 2.71, 16.83], [-3.83, 9.03, 18.14], [-5.1, 8.16, 18.11], [-5.06, 7.04, 19.11], [-6.43, 2.76, 19.41], [-2.55, 7.03, 6.84], [-1.28, 6.38, 6.62], [-1.28, 5.41, 7.84], [-2.55, 4.53, 7.86], [-2.55, 3.61, 9.18], [-1.28, 6.32, 9.17], [-1.28, 5.42, 10.43], [-2.55, 4.51, 10.43], [-2.55, 7.22, 11.71], [-1.28, 6.32, 11.71], [-1.28, 5.42, 12.99], [-2.55, 4.51, 12.99], [-2.55, 3.61, 14.26], [-1.28, 6.32, 14.26], [-1.28, 5.42, 15.54], [-2.55, 4.51, 15.54], [-2.56, 3.61, 16.81], [-1.28, 6.31, 16.8], [-1.28, 5.37, 18.07], [-2.56, 4.52, 18.12], [-2.62, 3.53, 19.34], [-1.22, 6.27, 19.28], [-5.11, 3.42, 6.84], [-3.83, 2.76, 6.62], [-3.83, 1.8, 7.84], [-2.55, 8.14, 7.86], [-2.55, 7.22, 9.18], [-3.83, 2.71, 9.17], [-3.83, 1.81, 10.43], [-2.55, 8.12, 10.43], [-5.11, 3.61, 11.71], [-3.83, 2.71, 11.71], [-3.83, 1.81, 12.99], [-2.55, 8.12, 12.99], [-2.55, 7.22, 14.26], [-3.83, 2.71, 14.26], [-3.83, 1.81, 15.54], [-2.55, 8.12, 15.54], [-2.56, 7.22, 16.82], [-3.83, 2.71, 16.79], [-3.85, 1.79, 18.09], [-2.55, 8.13, 18.13], [-2.49, 7.13, 19.36], [-3.86, 2.71, 19.27], [-0.0, 3.42, 6.84], [-8.94, 6.38, 6.62], [-8.94, 5.41, 7.84], [-0.0, 0.92, 7.86], [-7.66, 10.83, 9.18], [-8.94, 6.32, 9.17], [-8.94, 5.42, 10.43], [0.0, 0.9, 10.43], [0.0, 3.61, 11.71], [-8.94, 6.32, 11.71], [-8.94, 5.42, 12.99], [0.0, 0.9, 12.99], [-7.66, 10.83, 14.26], [-8.94, 6.32, 14.26], [-8.94, 5.42, 15.54], [0.0, 0.9, 15.54], [-10.21, 3.61, 16.79], [-8.93, 6.33, 16.8], [-8.92, 5.46, 18.13], [0.0, 0.95, 18.11], [-7.66, 10.66, 19.11], [-8.92, 6.43, 19.35], [-0.0, 7.03, 6.84], [1.28, 6.38, 6.62], [1.28, 5.41, 7.84], [-0.0, 4.53, 7.86], [0.0, 3.61, 9.18], [1.28, 6.32, 9.17], [1.28, 5.42, 10.43], [0.0, 4.51, 10.43], [0.0, 7.22, 11.71], [1.28, 6.32, 11.71], [1.28, 5.42, 12.99], [0.0, 4.51, 12.99], [0.0, 3.61, 14.26], [1.28, 6.32, 14.26], [1.28, 5.42, 15.54], [0.0, 4.51, 15.54], [0.01, 3.59, 16.78], [1.28, 6.31, 16.8], [1.28, 5.39, 18.11], [-0.01, 4.5, 18.09], [0.0, 3.4, 19.15], [1.28, 6.38, 19.34], [-2.55, 3.42, 6.84], [-1.28, 2.76, 6.62], [-1.28, 1.8, 7.84], [-2.55, 0.92, 7.86], [0.0, 7.22, 9.18], [-1.28, 2.71, 9.17], [-1.28, 1.81, 10.43], [0.0, 8.12, 10.43], [-2.55, 3.61, 11.71], [-1.28, 2.71, 11.71], [-1.28, 1.81, 12.99], [-2.55, 0.9, 12.99], [0.0, 7.22, 14.26], [-1.28, 2.71, 14.26], [-1.28, 1.81, 15.54], [-2.55, 0.9, 15.54], [-0.01, 7.2, 16.77], [-1.28, 2.71, 16.81], [-1.29, 1.81, 18.1], [-2.56, 0.91, 18.1], [0.02, 7.01, 19.07], [-1.3, 2.71, 19.38], [1.72, 5.79, 37.63], [-1.18, 0.72, 38.18], [-6.21, 6.57, 36.26], [-6.84, 8.82, 36.17], [-8.14, 9.28, 34.27], [0.16, 4.31, 34.32], [-2.39, 1.14, 32.41], [-6.85, 8.81, 32.41], [-8.13, 9.27, 30.52], [-1.1, 0.69, 30.52], [-6.22, 6.56, 28.63], [-6.85, 8.81, 28.63], [-8.13, 9.27, 26.74], [0.17, 4.3, 26.74], [-6.27, 6.61, 24.89], [-6.88, 8.87, 24.84], [-8.15, 9.25, 22.9], [0.16, 4.36, 22.84], [-6.29, 5.93, 21.35], [-7.06, 8.11, 21.22], [-3.38, 7.59, 37.63], [-6.28, 2.53, 38.18], [-1.11, 4.76, 36.26], [-1.73, 7.01, 36.17], [-3.03, 7.47, 34.27], [-4.94, 6.11, 34.32], [-7.5, 2.95, 32.41], [-1.74, 7.01, 32.41], [-3.03, 7.46, 30.52], [-6.21, 2.49, 30.52], [-1.11, 4.75, 28.63], [-1.74, 7.01, 28.63], [-3.03, 7.46, 26.74], [-4.93, 6.1, 26.74], [-1.07, 4.67, 24.81], [-1.66, 6.93, 24.91], [-3.06, 7.42, 23.18], [-4.89, 6.02, 23.13], [-1.1, 5.61, 21.29], [-1.88, 7.82, 21.23], [0.45, 2.18, 37.63], [0.1, 4.33, 38.18], [-7.49, 2.95, 36.26], [-8.12, 5.21, 36.17], [-9.42, 5.66, 34.27], [-1.11, 0.7, 34.32], [-1.11, 4.75, 32.41], [-8.12, 5.2, 32.41], [-9.41, 5.66, 30.52], [0.17, 4.3, 30.52], [-7.5, 2.95, 28.63], [-8.12, 5.2, 28.63], [-9.41, 5.66, 26.74], [-1.1, 0.69, 26.74], [-7.57, 3.04, 24.92], [-8.19, 5.28, 24.79], [-9.39, 5.65, 22.76], [-1.1, 0.71, 22.83], [-5.05, 9.38, 21.27], [-7.99, 4.47, 21.23], [-4.66, 3.98, 37.63], [-5.01, 6.14, 38.18], [-2.38, 1.15, 36.26], [-3.01, 3.4, 36.17], [-4.31, 3.86, 34.27], [-6.22, 2.5, 34.32], [-6.22, 6.56, 32.41], [-3.02, 3.4, 32.41], [-4.3, 3.85, 30.52], [-4.93, 6.1, 30.52], [-2.39, 1.14, 28.63], [-3.02, 3.4, 28.63], [-4.3, 3.85, 26.74], [-6.21, 2.49, 26.74], [-2.34, 1.11, 24.81], [-2.99, 3.34, 24.87], [-4.38, 3.78, 23.06], [-6.25, 2.4, 23.17], [-2.28, 1.87, 21.2], [-2.84, 4.13, 21.26]], "relaxed_positions_A": [[-7.66, 7.03, 6.84], [-6.38, 6.38, 6.62], [-6.38, 5.41, 7.84], [-7.66, 4.53, 7.86], [-7.66, 3.61, 9.18], [-6.38, 6.32, 9.17], [-6.38, 5.42, 10.43], [-7.66, 4.51, 10.43], [-7.66, 7.22, 11.71], [-6.38, 6.32, 11.71], [-6.38, 5.42, 12.99], [-7.66, 4.51, 12.99], [-7.66, 3.61, 14.26], [-6.38, 6.32, 14.26], [-6.38, 5.42, 15.54], [-7.66, 4.51, 15.54], [-7.66, 3.61, 16.81], [-6.38, 6.32, 16.81], [-6.38, 5.4, 18.12], [-7.66, 4.56, 18.1], [-7.72, 3.59, 19.29], [-6.34, 6.36, 19.34], [-7.66, 10.64, 6.84], [-6.38, 9.99, 6.62], [-6.38, 9.02, 7.84], [-7.66, 8.14, 7.86], [-7.66, 7.22, 9.18], [-6.38, 9.93, 9.17], [-6.38, 9.03, 10.43], [-7.66, 8.12, 10.43], [-10.21, 3.61, 11.71], [-6.38, 9.93, 11.71], [-6.38, 9.03, 12.99], [-7.66, 8.12, 12.99], [-7.66, 7.22, 14.26], [-6.38, 9.93, 14.26], [-6.38, 9.03, 15.54], [-7.66, 8.12, 15.54], [-7.66, 7.22, 16.81], [-6.39, 9.93, 16.8], [-6.38, 9.04, 18.12], [-7.65, 8.14, 18.11], [-7.64, 7.16, 19.28], [-6.4, 10.01, 19.27], [-5.11, 7.03, 6.84], [-3.83, 6.38, 6.62], [-3.83, 5.41, 7.84], [-5.11, 4.53, 7.86], [-5.11, 3.61, 9.18], [-3.83, 6.32, 9.17], [-3.83, 5.42, 10.43], [-5.11, 4.51, 10.43], [-5.11, 7.22, 11.71], [-3.83, 6.32, 11.71], [-3.83, 5.42, 12.99], [-5.11, 4.51, 12.99], [-5.11, 3.61, 14.26], [-3.83, 6.32, 14.26], [-3.83, 5.42, 15.54], [-5.11, 4.51, 15.54], [-5.1, 3.6, 16.8], [-3.83, 6.31, 16.82], [-3.83, 5.41, 18.16], [-5.12, 4.51, 18.13], [-5.13, 3.39, 19.17], [-3.82, 6.39, 19.38], [-7.66, 3.42, 6.84], [-6.38, 2.76, 6.62], [-3.83, 9.02, 7.84], [-5.11, 8.14, 7.86], [-5.11, 7.22, 9.18], [-6.38, 2.71, 9.17], [-3.83, 9.03, 10.43], [-5.11, 8.12, 10.43], [-7.66, 3.61, 11.71], [-6.38, 2.71, 11.71], [-3.83, 9.03, 12.99], [-5.11, 8.12, 12.99], [-5.11, 7.22, 14.26], [-6.38, 2.71, 14.26], [-3.83, 9.03, 15.54], [-5.11, 8.12, 15.54], [-5.1, 7.21, 16.79], [-6.38, 2.71, 16.83], [-3.83, 9.02, 18.15], [-5.1, 8.15, 18.11], [-5.06, 7.05, 19.12], [-6.44, 2.76, 19.42], [-2.55, 7.03, 6.84], [-1.28, 6.38, 6.62], [-1.28, 5.41, 7.84], [-2.55, 4.53, 7.86], [-2.55, 3.61, 9.18], [-1.28, 6.32, 9.17], [-1.28, 5.42, 10.43], [-2.55, 4.51, 10.43], [-2.55, 7.22, 11.71], [-1.28, 6.32, 11.71], [-1.28, 5.42, 12.99], [-2.55, 4.51, 12.99], [-2.55, 3.61, 14.26], [-1.28, 6.32, 14.26], [-1.28, 5.42, 15.54], [-2.55, 4.51, 15.54], [-2.56, 3.61, 16.82], [-1.28, 6.3, 16.81], [-1.29, 5.37, 18.09], [-2.57, 4.51, 18.13], [-2.62, 3.52, 19.34], [-1.22, 6.27, 19.3], [-5.11, 3.42, 6.84], [-3.83, 2.76, 6.62], [-3.83, 1.8, 7.84], [-2.55, 8.14, 7.86], [-2.55, 7.22, 9.18], [-3.83, 2.71, 9.17], [-3.83, 1.81, 10.43], [-2.55, 8.12, 10.43], [-5.11, 3.61, 11.71], [-3.83, 2.71, 11.71], [-3.83, 1.81, 12.99], [-2.55, 8.12, 12.99], [-2.55, 7.22, 14.26], [-3.83, 2.71, 14.26], [-3.83, 1.81, 15.54], [-2.55, 8.12, 15.54], [-2.56, 7.21, 16.83], [-3.83, 2.7, 16.79], [-3.85, 1.79, 18.1], [-2.55, 8.12, 18.13], [-2.5, 7.11, 19.35], [-3.87, 2.71, 19.29], [-0.0, 3.42, 6.84], [-8.94, 6.38, 6.62], [-8.94, 5.41, 7.84], [-0.0, 0.92, 7.86], [-7.66, 10.83, 9.18], [-8.94, 6.32, 9.17], [-8.94, 5.42, 10.43], [0.0, 0.9, 10.43], [0.0, 3.61, 11.71], [-8.94, 6.32, 11.71], [-8.94, 5.42, 12.99], [0.0, 0.9, 12.99], [-7.66, 10.83, 14.26], [-8.94, 6.32, 14.26], [-8.94, 5.42, 15.54], [0.0, 0.9, 15.54], [-10.21, 3.61, 16.8], [-8.93, 6.32, 16.81], [-8.93, 5.44, 18.14], [-0.0, 0.94, 18.11], [-7.66, 10.66, 19.12], [-8.93, 6.42, 19.37], [-0.0, 7.03, 6.84], [1.28, 6.38, 6.62], [1.28, 5.41, 7.84], [-0.0, 4.53, 7.86], [0.0, 3.61, 9.18], [1.28, 6.32, 9.17], [1.28, 5.42, 10.43], [0.0, 4.51, 10.43], [0.0, 7.22, 11.71], [1.28, 6.32, 11.71], [1.28, 5.42, 12.99], [0.0, 4.51, 12.99], [0.0, 3.61, 14.26], [1.28, 6.32, 14.26], [1.28, 5.42, 15.54], [0.0, 4.51, 15.54], [0.0, 3.59, 16.79], [1.28, 6.31, 16.81], [1.28, 5.38, 18.13], [-0.01, 4.49, 18.1], [0.0, 3.41, 19.16], [1.28, 6.37, 19.35], [-2.55, 3.42, 6.84], [-1.28, 2.76, 6.62], [-1.28, 1.8, 7.84], [-2.55, 0.92, 7.86], [0.0, 7.22, 9.18], [-1.28, 2.71, 9.17], [-1.28, 1.81, 10.43], [0.0, 8.12, 10.43], [-2.55, 3.61, 11.71], [-1.28, 2.71, 11.71], [-1.28, 1.81, 12.99], [-2.55, 0.9, 12.99], [0.0, 7.22, 14.26], [-1.28, 2.71, 14.26], [-1.28, 1.81, 15.54], [-2.55, 0.9, 15.54], [-0.0, 7.2, 16.79], [-1.28, 2.7, 16.82], [-1.29, 1.8, 18.12], [-2.56, 0.91, 18.1], [0.02, 7.01, 19.09], [-1.3, 2.71, 19.39], [1.78, 5.82, 37.7], [-1.12, 0.75, 38.26], [-6.16, 6.59, 36.34], [-6.78, 8.84, 36.25], [-8.08, 9.3, 34.35], [0.22, 4.34, 34.39], [-2.33, 1.17, 32.49], [-6.79, 8.84, 32.49], [-8.08, 9.29, 30.6], [-1.04, 0.72, 30.6], [-6.16, 6.59, 28.71], [-6.79, 8.84, 28.71], [-8.08, 9.29, 26.82], [0.23, 4.33, 26.82], [-6.2, 6.64, 24.96], [-6.81, 8.9, 24.94], [-8.07, 9.27, 22.99], [0.23, 4.37, 22.89], [-6.27, 5.97, 21.4], [-6.93, 8.18, 21.33], [-3.33, 7.62, 37.7], [-6.22, 2.55, 38.26], [-1.05, 4.79, 36.34], [-1.68, 7.04, 36.25], [-2.98, 7.5, 34.35], [-4.89, 6.14, 34.39], [-7.44, 2.98, 32.49], [-1.68, 7.03, 32.49], [-2.97, 7.49, 30.6], [-6.15, 2.52, 30.6], [-1.06, 4.78, 28.71], [-1.68, 7.03, 28.71], [-2.97, 7.49, 26.82], [-4.87, 6.13, 26.82], [-1.0, 4.69, 24.87], [-1.6, 6.95, 25.0], [-2.98, 7.44, 23.26], [-4.83, 6.05, 23.19], [-1.07, 5.61, 21.32], [-1.8, 7.82, 21.3], [0.5, 2.21, 37.7], [0.16, 4.36, 38.26], [-7.43, 2.98, 36.34], [-8.06, 5.23, 36.25], [-9.36, 5.69, 34.35], [-1.06, 0.72, 34.39], [-1.06, 4.78, 32.49], [-8.06, 5.23, 32.49], [-9.35, 5.68, 30.6], [0.23, 4.33, 30.6], [-7.44, 2.98, 28.71], [-8.06, 5.23, 28.71], [-9.35, 5.68, 26.82], [-1.04, 0.72, 26.82], [-7.51, 3.08, 25.0], [-8.12, 5.32, 24.87], [-9.32, 5.65, 22.84], [-1.04, 0.73, 22.92], [-4.91, 9.41, 21.36], [-7.94, 4.47, 21.29], [-4.6, 4.01, 37.7], [-4.95, 6.16, 38.26], [-2.33, 1.18, 36.34], [-2.95, 3.43, 36.25], [-4.25, 3.89, 34.35], [-6.16, 2.53, 34.39], [-6.16, 6.59, 32.49], [-2.96, 3.42, 32.49], [-4.25, 3.88, 30.6], [-4.87, 6.13, 30.6], [-2.33, 1.17, 28.71], [-2.96, 3.42, 28.71], [-4.25, 3.88, 26.82], [-6.15, 2.52, 26.82], [-2.28, 1.12, 24.89], [-2.92, 3.36, 24.94], [-4.3, 3.81, 23.13], [-6.15, 2.43, 23.27], [-2.21, 1.86, 21.25], [-2.8, 4.11, 21.3]], "largest_force_eV_per_A": 0.23}, "run_times": ["structure search with the learned potential PET-MAD and D3 (278 atoms): 1,004 s on 16 vCPUs (AMD EPYC).", "r²SCAN+rVV10 potentials and edges of a bulk crystal in our DFT code, 2 runs (2 atoms): 4 to 5 s each on 16 vCPUs (AMD EPYC).", "HSE06 band edges of a bulk crystal in our DFT code, 2 runs (2 atoms): 6 to 9 s each on 16 vCPUs (AMD EPYC, Intel Xeon).", "r²SCAN+rVV10 relaxation of a slab in our DFT code, 3 runs (80 to 278 atoms): 35 to 1,153 s each on 16 vCPUs (AMD EPYC).", "r²SCAN+rVV10 single point of a slab in our DFT code, 3 runs (80 to 278 atoms): 38 to 177 s each on 16 vCPUs (AMD EPYC)."]}